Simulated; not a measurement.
{"property": "nucleation of a metal on a surface: a small cluster, flat against heaped", "metal": "Al", "atoms": 3, "substrate": "Ag(111)", "series": ["Al clusters on Ag(111), by the number of atoms", "Clusters of 3 atoms on Ag(111), by the metal", "Clusters of 3 Al atoms, by the substrate"], "slab": "The slab was cut from the bulk crystal, and its lowest 32 atoms are held. Its cell has 64 atoms.", "method": "Plane-wave PAW DFT, with a dipole correction, a 3×3 k-mesh and 0.15 eV of Gaussian smearing, from which the energies are extrapolated to none. r²SCAN+rVV10 (cutoff 450 eV) chose the structures. RPBE (420 eV) and PBEsol (420 eV) relaxed those again wherever they give a value, with no wider search. Each of these has its own lattice constant. In the DFT code each final energy had a search for lower electronic states with collinear spins, which doesn't try every magnetic order. There is no spin–orbit, zero-point or thermal term, and no vibrations were calculated. The free atom is in each method's lowest state, which needn't be the real atom's.", "search": "The learned potentials PET-MAD-S v1.6.0 and PET-OMat-S v1.0.0 (with D3) relaxed 200 random, grown and altered starts, and any that split or came within 4.3 Å of its periodic image was dropped. r²SCAN+rVV10 at 450 eV on a 2×2 k-mesh shifted off Γ began to relax 9 of their low structures, and went on with 4, of which 2 had the full settings. A potential also chose some of the relaxations' steps, but every structure here ends on DFT's own forces (at most 0.06 eV/Å, or 0.08 in the other relaxed methods).", "definitions": "A cluster is heaped if an atom sits on top of others, or stands over 1.2 Å above one and clearly further from the slab, so an upright one counts. Any other is called flat, and can be tilted, puckered or even three-dimensional. Either may be a saddle. One under which a bond of the slab has parted counts apart, as reacted. Reactions, alloying and defects weren't searched for. But for their difference, the energies are of the lower of flat and heaped, and a positive binding is a gain.", "known_errors": "This method missed our own marks against measurements. In r²SCAN+rVV10, dimers' binding on metals had a median error of 47% (0.09 eV; always guessing the measured median gives 34%), too strong in 6 of 14, with the right sign in 10 of 11 changes over 0.1 eV. Lone atoms' binding, nearly all on metals, had a median error of 26% (0.53 eV; always guessing the measured median gives 15%), too strong in 21 of 26, with the right sign in 48 of 62 changes over 0.1 eV. Whether the flat cluster of six is the lower gave the observed wetting in 50 of 59 pairs, and wrongly said 'wets' in 9 and 'does not wet' in 0, while guessing that metals alone are wetted gets 50. No nitride, silica or passivated face was among these. A search of twice the effort from another seed, on 25 random pairs of this sort, ended over 0.1 eV lower for 8 of 129 structures and as much higher for 1 (by at most 1.2 eV, or 11% of that one's binding against free atoms). It found 6 forms that the first hadn't, and missed 3. With a denser mesh (and a metal one layer thicker) or a wider sheet, the binding per atom of 12 clusters of four against free atoms moved by at most 0.09 eV (2%). Heaped less flat moved by at most 0.11 eV (10% of its mean size), but for one case whose new search missed the lowest heap, by 2.0 eV.", "energies_eV": {"binding per atom, against lone adatoms": {"r²SCAN+rVV10": 0.5, "RPBE": 0.48, "PBEsol": 0.4}, "binding of the last atom, against a lone adatom": {"r²SCAN+rVV10": 0.85, "RPBE": 0.8, "PBEsol": 0.7}, "energy per atom over the bulk metal": {"r²SCAN+rVV10": 0.59, "RPBE": 0.65, "PBEsol": 0.51}, "binding per atom, against free atoms": {"r²SCAN+rVV10": 3.15, "RPBE": 2.51, "PBEsol": 3.3}}, "agreement_on_the_sign": {"binding per atom, against lone adatoms": "all 3 methods agree"}, "forms_not_found": {"heaped": "Of the heaped structures that r²SCAN+rVV10 followed, 1 became flat."}, "structures_in_r²SCAN+rVV10": {"surface_cell_ang": [[11.53, 0.0], [5.77, 9.99]], "flat": {"shape": "planar", "raised_atoms": 0, "distances_between_neighbours_ang": [2.7, 2.7, 2.7], "each_atom's_nearest_in_the_slab_ang": ["Ag 2.62, Ag 2.64, Ag 2.64", "Ag 2.62, Ag 2.64, Ag 2.64", "Ag 2.62, Ag 2.64, Ag 2.64"], "heights_over_the_clean_slab's_highest_atom_but_H_ang": [1.97, 1.97, 1.97], "largest_move_of_a_slab_atom_but_H_ang": 0.12, "bader_charge_e": 1.78, "atoms'_Hirshfeld_moments_muB": [0.0, 0.0, 0.0], "moment_of_the_cell_muB": 0.0, "work_function_eV": 4.34, "binding_within_the_cluster_lifted_off_and_frozen_eV": 4.03, "binding_of_that_frozen_cluster_to_the_slab_eV": 5.4, "distance_to_its_periodic_image_ang": 8.8, "atoms_from_its_middle_ang": ["Al -1.35 -0.78 0.00", "Al 1.35 -0.78 0.00", "Al 0.00 1.56 0.00"], "nearest_slab_atoms_ang": ["Ag 2.91 -1.68 -1.90", "Ag 0.00 3.36 -1.90", "Ag -2.91 -1.68 -1.90", "Ag 0.00 -1.75 -2.05", "Ag -1.52 0.87 -2.05", "Ag 1.51 0.87 -2.05"]}}, "lone_adatom": {"binding_against_the_free_atom_eV": {"r²SCAN+rVV10": 2.64, "RPBE": 2.03, "PBEsol": 2.9}, "in_r²SCAN+rVV10": {"each_atom's_nearest_in_the_slab_ang": ["Ag 2.58, Ag 2.58, Ag 2.58"], "heights_over_the_clean_slab's_highest_atom_but_H_ang": [1.92], "largest_move_of_a_slab_atom_but_H_ang": 0.06, "bader_charge_e": 0.78, "atoms'_Hirshfeld_moments_muB": [0.0], "moment_of_the_cell_muB": 0.0, "work_function_eV": 4.35}}, "free_atom's_unpaired_electrons": {"r²SCAN+rVV10": 1.0, "RPBE": 1.0, "PBEsol": 1.0}, "bulk_metal_cohesive_energy_eV": {"r²SCAN+rVV10": 3.74, "RPBE": 3.16, "PBEsol": 3.81}, "clean_slab_in_r²SCAN+rVV10": {"work_function_eV": 4.53}, "other_runs": "Those of the lone adatom, the clean slab and the other references are in this pair's record of two atoms, and each smaller cluster's in its own.", "run_times": ["search for a cluster's structures on the learned potential PET-MAD-S v1.6.0 (67 atoms): 225 s on 8 vCPUs (Intel Xeon).", "search for a cluster's structures on the learned potential PET-OMat-S v1.0.0 (67 atoms): 188 s on 8 vCPUs (AMD EPYC).", "r²SCAN+rVV10 points of a first look at a cluster (first steps chosen on PET-MAD-S v1.6.0, corrected to them), in the DFT code, 4 runs (67 atoms): 158 to 179 s each on 8 vCPUs (AMD EPYC 9755, Intel Xeon).", "r²SCAN+rVV10 points of a first look at a cluster (first steps chosen on PET-OMat-S v1.0.0, corrected to them), in the DFT code, 5 runs (67 atoms): 143 to 208 s each on 8 vCPUs (AMD EPYC 9755, Intel Xeon).", "r²SCAN+rVV10 points that relax a cluster (first steps chosen on PET-OMat-S v1.0.0, corrected to them), in the DFT code (67 atoms): 631 s on 8 vCPUs (AMD EPYC 9755).", "r²SCAN+rVV10 points that relax a cluster, with the search for lower states (first steps chosen on PET-OMat-S v1.0.0, corrected to them), in the DFT code, 2 runs (67 atoms): 592 to 1,126 s each on 16 vCPUs (Intel Xeon).", "RPBE points that relax a cluster, with the search for lower states (first steps chosen on PET-OMat-S v1.0.0, corrected to them), in the DFT code (67 atoms): 384 s on 16 vCPUs (Intel Xeon 6975P-C).", "PBEsol points that relax a cluster, with the search for lower states (first steps chosen on PET-OMat-S v1.0.0, corrected to them), in the DFT code (67 atoms): 419 s on 16 vCPUs (Intel Xeon).", "r²SCAN+rVV10 single points of a cluster lifted off its slab, with the search for lower states, in the DFT code (3 atoms): 528 s on 8 vCPUs (Intel Xeon)."]}